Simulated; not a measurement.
{"material": "P6₃/mmc Ti₂AlC(0001) on P-3m1 Ge₂As₂Te₅(0001)", "family": "metals on semiconductors and insulators", "design": {"substrate": "Ge2As2Te5", "film": "Ti2AlC", "fit": 1}, "method": "One abrupt interface between two stoichiometric slabs in vacuum, at 0 K, with the film strained to the substrate. Indices are on the axes of each space group's standard setting. Each crystal was relaxed beforehand in r²SCAN+rVV10 in VASP. The learned potential PET-MAD ranked its faces and endings, and with D3 chose the arrangement, and but for magnetic metals and some other magnets set the film's thinning and inner displacements and each slab's far face, which DFT holds as they are. r²SCAN+rVV10 in our DFT code (PAW, 480 eV, dipole correction) relaxed up to 6 Å on each side of the interface, and the same atoms of each slab alone, for up to three pairs of endings. The values are those of the pair with the highest work of separation less the cost of its two cuts, which is the potential's less what the bare slabs gain in DFT. Band edges are those of the unstrained bulk crystals in HSE06, plus any spin–orbit shift from r²SCAN in VASP, lined up by the atoms' potentials in each slab's middle, and followed to the interface along any field there.", "check_against_measurements": {"summary": "The barriers were compared with published measurements on 249 pairs, whatever face was measured and with a pair's two barriers related by its measured gap, and were 0.45 eV off for electrons and 0.53 for holes (root mean square), with the largest misses on wide gaps. Their differences between two substrates under one metal beat predicting none, though for electrons only narrowly without the gaps of over 5 eV, but those between two metals on one substrate didn't: they were 0.44 eV off against 0.38, though 70% of those measured at 0.2 eV or more had the right sign. The works were compared with those of 62 pairs, mostly from liquid drops on ceramics or glass and then raised by 28% (the median by which the solid metals' calculated surface energies exceed their liquids' measured surface tensions), and were 0.76 J/m² too high on average, most of all on nitrides, SiC and diamond, and their differences were worse than predicting none (1.04 against 0.54 J/m²). The dipole is unchecked. Where two metals' barriers were calculated to differ by 0.65 eV or more, the measured difference was typically a third of that, so a ranking of metals is the calculation's, and may not hold in real contacts. The 25 electron barriers that were calculated at 0.6 eV or less, with 1.5 eV or more for holes, were 0.5 eV too low on average. About a fifth of the library was added after this comparison: most of its magnets, ordered alloys and semimetals, every crystal of over 24 atoms, and those with Pr, Nd or a noble gas. Eleven electron barriers with those metals, seven of them Cr's, were then 0.77 eV off, or 0.43 without Cr on BN, which was 2.2 eV too low. Three more were stopped unfinished.", "properties": {"electron barrier": {"bar": "missed, with an error in a change of substrate of 0.63 eV, against a bar of 0.40 and 1.31 for predicting no change", "least_change_taken_as_resolved": "0.65 eV"}, "hole barrier": {"bar": "missed, with an error in a change of substrate of 0.80 eV, against a bar of 0.40 and 1.71 for predicting no change", "least_change_taken_as_resolved": "0.8 eV"}}, "failed": {"a barrier's change between two metals on one substrate": "an error of 0.44 eV, against a bar of 0.40 and 0.38 for predicting no change", "work of separation": "an error in a change of 1.04 J/m², against a bar of 0.45 and 0.54 for predicting no change"}}, "known_limit": "Against measurements of liquid metals on crystals with a gap, this method's works of separation did worse than predicting no change. They are those of ideal, clean faces, and can be many times the measured ones, above all on diamond, SiC and nitrides.", "warnings": ["Spin–orbit coupling may close or invert Ge₂As₂Te₅'s gap, which these edges don't allow for, so they may be out by a few tenths of an eV.", "Nothing tests how far the two crystals would react in time, or whether this interface could be grown. Other faces, endings or oxygen contents can give very different values."], "caution": "Some of these results are doubtful; see the notes after them.", "substrate": {"formula": "Ge2As2Te5", "space_group": "P-3m1", "lattice_lengths_A": [4.111, 4.111, 16.885], "face": "(0001)", "cells_in_the_ending": 1, "outer_planes_before_relaxing": "Te, As at 1.5 Å", "on_the_relaxed_bare_face": "each element's outermost atom lies at a depth of 0.0 Å for Te, 1.5 Å for As and 5.1 Å for Ge", "hse06_gap_eV": 0.45, "r2scan_rvv10_gap_without_spin_orbit_coupling_eV": 0.33, "spin_orbit_coupling_included": true, "bare_ionisation_energy_eV": 4.76, "bare_electron_affinity_eV": 4.31}, "film": {"formula": "Ti2AlC", "space_group": "P6_3/mmc", "lattice_lengths_A": [3.052, 3.052, 13.682], "face": "(0001)", "cells_in_the_ending": 1, "outer_planes_before_relaxing": "Ti, C at 1.1 Å, Ti at 2.3 Å", "on_the_relaxed_bare_face": "each element's outermost atom lies at a depth of 0.0 Å for Ti, 1.1 Å for C and 4.5 Å for Al", "note": "The lattice lengths are the unstrained crystal's, and the bare levels the strained film's.", "bare_work_function_eV": 4.79}, "fit": "7 cells of Ti₂AlC(0001) on 4 of Ge₂As₂Te₅(0001), with [41-50] along [11-20], in 58.5 Å² and 128 atoms; the film is strained by +1.8% and +1.8% in the plane and −0.8% along its normal", "values": {"electron_barrier_eV": -0.06, "hole_barrier_eV": 0.51, "work_of_separation_J_per_m2": 2.4, "shortest_distance_across_A": 2.64, "interface_dipole_eV": 0.54}, "standard_errors": {"electron_barrier_eV": 0.2, "hole_barrier_eV": 0.2, "interface_dipole_eV": 0.2}, "definitions": {"electron_barrier_eV": "The substrate's conduction edge less the Fermi level.", "hole_barrier_eV": "The Fermi level less the substrate's valence edge.", "work_of_separation_J_per_m2": "The energy to part the interface into two relaxed slabs, with the film still strained.", "shortest_distance_across_A": "The shortest distance between an atom of the substrate and one of the film.", "interface_dipole_eV": "How far joining raises the film's levels against the substrate's, from where a common vacuum level puts them.", "standard_errors": "Rough allowances for tied endings, a field in a slab, charge in r²SCAN's bands or a semimetal's gap on the k-mesh. They aren't statistical, and leave out the method's own error."}, "search": ["the learned potential PET-MAD, with D3's dispersion, relaxed 32 placings of 2 pairs of endings, and has a work of separation of 2.87 J/m² for this one", "Ge₂As₂Te₅ ends, before relaxing and in one cell of its face, in Te, As at 1.5 Å", "Ti₂AlC ends, before relaxing and in one cell of its face, in Ti, C at 1.1 Å, Ti at 2.3 Å"], "other_endings": [], "bonding": "shortest distance across 2.64 Å (Ti–Te, the film's atom first); contacts within 1.17 times their covalent radii and 0.7 Å of both atoms' shortest: Ti–Te 20.5 per nm² at 2.64–3.18 Å", "structure": {"cell_A": [[8.222, 0.0, 0.0], [-4.111, 7.12, 0.0], [0.0, 0.0, 57.6]], "symbols": "Te As Te Ge Te Ge Te As Te Te As Te Ge Te Ge Te As Te Te As Te Ge Te Ge Te As Te Te As Te Ge Te Ge Te As Te Te As Te Ge Te Ge Te As Te Te As Te Ge Te Ge Te As Te Te As Te Ge Te Ge Te As Te Te As Te Ge Te Ge Te As Te Al Ti C Ti Al Ti C Ti Al Ti C Ti Al Ti C Ti Al Ti C Ti Al Ti C Ti Al Ti C Ti Al Ti C Ti Al Ti C Ti Al Ti C Ti Al Ti C Ti Al Ti C Ti Al Ti C Ti Al Ti C Ti", "substrate_atoms": 72, "positions_from_the_learned_potential_A": [[2.06, 1.19, 6.66], [0.0, 0.0, 8.23], [0.0, 2.37, 10.05], [2.06, 1.19, 11.75], [0.0, 0.0, 13.52], [-0.0, 2.37, 15.3], [2.06, 1.19, 17.0], [0.0, 0.0, 18.87], [-0.0, 2.37, 20.4], [2.06, 1.19, 23.54], [0.0, 0.0, 25.07], [-0.0, 2.37, 26.94], [2.06, 1.19, 28.64], [0.0, 0.0, 30.41], [-0.0, 2.37, 32.18], [2.01, 1.17, 34.0], [4.11, 7.07, 35.62], [0.26, 2.14, 37.46], [0.0, 4.75, 6.66], [-2.05, 3.56, 8.23], [-2.05, 5.94, 10.05], [-0.0, 4.75, 11.75], [-2.06, 3.56, 13.52], [-2.06, 5.93, 15.3], [-0.0, 4.75, 17.0], [-2.06, 3.56, 18.87], [-2.06, 5.93, 20.4], [-0.0, 4.75, 23.54], [-2.06, 3.56, 25.07], [-2.06, 5.93, 26.94], [-0.0, 4.75, 28.64], [-2.06, 3.56, 30.41], [-2.06, 5.93, 32.18], [0.0, 4.78, 34.0], [-2.02, 3.58, 35.62], [-2.06, 5.92, 37.44], [6.17, 1.19, 6.66], [4.11, 0.0, 8.23], [4.12, 2.37, 10.05], [6.17, 1.19, 11.75], [-0.0, 7.12, 13.52], [4.11, 2.37, 15.3], [6.17, 1.19, 17.0], [-0.0, 7.12, 18.87], [4.11, 2.37, 20.4], [6.17, 1.19, 23.54], [-0.0, 7.12, 25.07], [4.11, 2.37, 26.94], [6.17, 1.19, 28.64], [-0.0, 7.12, 30.41], [4.11, 2.37, 32.18], [6.16, 1.18, 34.04], [4.07, 0.01, 35.62], [4.18, 2.71, 37.45], [4.11, 4.75, 6.66], [2.06, 3.56, 8.23], [2.06, 5.94, 10.05], [4.11, 4.75, 11.75], [2.06, 3.56, 13.52], [2.06, 5.93, 15.3], [4.11, 4.75, 17.0], [2.06, 3.56, 18.87], [2.06, 5.93, 20.4], [4.11, 4.75, 23.54], [2.06, 3.56, 25.07], [2.06, 5.93, 26.94], [4.11, 4.75, 28.64], [2.06, 3.56, 30.41], [2.06, 5.93, 32.18], [4.14, 4.72, 34.0], [2.05, 3.55, 35.68], [1.74, 5.82, 37.45], [6.17, 1.19, 50.94], [4.4, 1.52, 48.72], [5.58, 2.88, 47.58], [6.17, 1.18, 46.44], [4.4, 1.52, 44.22], [6.16, 1.18, 42.02], [5.56, 2.88, 40.88], [4.42, 1.5, 39.81], [3.23, 0.17, 50.94], [1.47, 0.5, 48.72], [2.64, 1.86, 47.58], [3.23, 0.16, 46.44], [1.47, 0.5, 44.22], [3.22, 0.16, 41.98], [2.63, 1.86, 40.81], [1.45, 0.51, 39.71], [1.47, 5.26, 50.94], [-0.29, 5.59, 48.72], [0.88, 6.94, 47.58], [1.47, 5.25, 46.44], [-0.3, 5.59, 44.22], [1.47, 5.23, 41.98], [0.89, 6.92, 40.88], [-0.28, 5.6, 39.71], [4.41, 6.27, 50.94], [2.64, 6.61, 48.72], [-0.29, 0.84, 47.58], [4.4, 6.27, 46.44], [2.64, 6.61, 44.22], [4.41, 6.26, 41.98], [-0.28, 0.86, 40.87], [2.65, 6.63, 39.81], [-1.46, 4.24, 50.94], [4.99, 4.57, 48.72], [-2.06, 5.93, 47.58], [-1.47, 4.23, 46.44], [4.99, 4.57, 44.22], [-1.47, 4.25, 41.98], [-2.06, 5.93, 40.85], [5.0, 4.56, 39.71], [0.88, 2.2, 50.94], [-0.88, 2.54, 48.72], [0.29, 3.89, 47.58], [0.88, 2.2, 46.44], [-0.88, 2.54, 44.22], [0.9, 2.22, 41.98], [0.3, 3.9, 40.81], [-0.91, 2.54, 39.8], [3.82, 3.22, 50.94], [2.06, 3.55, 48.72], [3.23, 4.91, 47.58], [3.82, 3.21, 46.44], [2.05, 3.56, 44.22], [3.79, 3.22, 41.98], [3.23, 4.9, 40.81], [2.05, 3.56, 39.65]], "relaxed_positions_A": [[2.06, 1.19, 6.66], [0.0, 0.0, 8.23], [0.0, 2.37, 10.05], [2.06, 1.19, 11.75], [0.0, 0.0, 13.52], [0.0, 2.37, 15.3], [2.06, 1.19, 17.0], [0.0, 0.0, 18.87], [0.0, 2.37, 20.4], [2.06, 1.19, 23.54], [0.0, 0.0, 25.07], [0.0, 2.37, 26.94], [2.06, 1.19, 28.64], [0.0, 0.0, 30.41], [0.0, 2.37, 32.18], [2.05, 1.15, 33.93], [4.14, 7.08, 35.61], [0.28, 2.0, 37.52], [0.0, 4.75, 6.66], [-2.05, 3.56, 8.23], [-2.05, 5.94, 10.05], [0.0, 4.75, 11.75], [-2.06, 3.56, 13.52], [-2.06, 5.93, 15.3], [0.0, 4.75, 17.0], [-2.06, 3.56, 18.87], [-2.06, 5.93, 20.4], [0.0, 4.75, 23.54], [-2.06, 3.56, 25.07], [-2.06, 5.93, 26.94], [0.0, 4.75, 28.64], [-2.06, 3.56, 30.41], [-2.06, 5.93, 32.18], [0.04, 4.78, 33.9], [-2.13, 3.65, 35.48], [-2.03, 5.96, 37.46], [6.17, 1.19, 6.66], [4.11, 0.0, 8.23], [4.12, 2.37, 10.05], [6.17, 1.19, 11.75], [0.0, 7.12, 13.52], [4.11, 2.37, 15.3], [6.17, 1.19, 17.0], [0.0, 7.12, 18.87], [4.11, 2.37, 20.4], [6.17, 1.19, 23.54], [0.0, 7.12, 25.07], [4.11, 2.37, 26.94], [6.17, 1.19, 28.64], [0.0, 7.12, 30.41], [4.11, 2.37, 32.18], [6.25, 1.16, 33.92], [4.01, -0.08, 35.55], [4.24, 2.85, 37.53], [4.11, 4.75, 6.66], [2.06, 3.56, 8.23], [2.06, 5.94, 10.05], [4.11, 4.75, 11.75], [2.06, 3.56, 13.52], [2.06, 5.93, 15.3], [4.11, 4.75, 17.0], [2.06, 3.56, 18.87], [2.06, 5.93, 20.4], [4.11, 4.75, 23.54], [2.06, 3.56, 25.07], [2.06, 5.93, 26.94], [4.11, 4.75, 28.64], [2.06, 3.56, 30.41], [2.06, 5.93, 32.18], [4.16, 4.7, 33.93], [2.02, 3.51, 35.96], [1.57, 5.75, 37.54], [6.16, 1.18, 50.97], [4.39, 1.52, 48.76], [5.57, 2.87, 47.61], [6.15, 1.18, 46.48], [4.39, 1.52, 44.25], [6.15, 1.19, 42.02], [5.54, 2.89, 40.89], [4.42, 1.49, 39.79], [3.22, 0.17, 50.97], [1.46, 0.5, 48.76], [2.63, 1.85, 47.61], [3.22, 0.16, 46.48], [1.45, 0.5, 44.25], [3.21, 0.17, 41.98], [2.63, 1.87, 40.8], [1.44, 0.51, 39.73], [1.46, 5.25, 50.97], [-0.31, 5.58, 48.76], [0.87, 6.94, 47.61], [1.46, 5.25, 46.48], [-0.31, 5.59, 44.25], [1.46, 5.24, 41.98], [0.89, 6.93, 40.88], [-0.3, 5.6, 39.73], [4.4, 6.27, 50.97], [2.63, 6.6, 48.76], [-0.31, 0.84, 47.61], [4.39, 6.26, 46.48], [2.63, 6.6, 44.25], [4.4, 6.27, 41.99], [-0.29, 0.88, 40.89], [2.66, 6.66, 39.78], [-1.48, 4.23, 50.97], [4.98, 4.57, 48.76], [-2.07, 5.92, 47.61], [-1.48, 4.23, 46.48], [4.98, 4.57, 44.25], [-1.48, 4.25, 41.99], [-2.07, 5.94, 40.86], [4.99, 4.57, 39.73], [0.87, 2.2, 50.97], [-0.89, 2.53, 48.76], [0.28, 3.89, 47.61], [0.87, 2.19, 46.48], [-0.89, 2.53, 44.25], [0.89, 2.22, 41.98], [0.29, 3.9, 40.81], [-0.95, 2.54, 39.8], [3.81, 3.22, 50.97], [2.04, 3.55, 48.76], [3.22, 4.91, 47.61], [3.81, 3.21, 46.48], [2.04, 3.55, 44.25], [3.78, 3.23, 41.98], [3.22, 4.92, 40.81], [2.04, 3.57, 39.66]], "largest_force_eV_per_A": 0.065}, "notes_on_the_results": {"warnings": ["The Fermi level has reached r²SCAN's own conduction band, whose carriers hold it back, so the barriers are less sure. The edges are read just behind the relaxed atoms.", "A negative barrier's size isn't reliable, since the edges were corrected after the charge had settled, and the k-mesh misses the band's extremum. It means that there is little or no barrier, and that the other is about the gap."]}, "run_times": ["structure search with the learned potential PET-MAD and D3 (128 atoms): 96 s on 16 vCPUs (AMD EPYC).", "r²SCAN+rVV10 potentials and edges of a bulk crystal in our DFT code (9 atoms): 10 s on 16 vCPUs (Intel Xeon).", "HSE06 band edges of a bulk crystal in our DFT code (9 atoms): 16 s on 16 vCPUs (Intel Xeon).", "r²SCAN+rVV10 relaxation of a slab in our DFT code, 3 runs (56 to 128 atoms): 41 to 377 s each on 16 vCPUs (AMD EPYC, Intel Xeon).", "r²SCAN+rVV10 single point of a slab in our DFT code (128 atoms): 446 s on 60 vCPUs (Intel Xeon).", "r²SCAN+rVV10 single point of a slab in our DFT code, 2 runs (56 to 72 atoms): 90 to 156 s each on 16 vCPUs (AMD EPYC, Intel Xeon)."]}